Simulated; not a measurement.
{"material": "Pnma PtSi(101) on P-4m2 AlInAs₂(100) [zincblende (110)]", "family": "metals on semiconductors and insulators", "design": {"substrate": "AlInAs2", "film": "PtSi", "fit": 1}, "method": "One abrupt interface between two stoichiometric slabs in vacuum, at 0 K, with the film strained to the substrate. Indices are on the axes of each space group's standard setting. Each crystal was relaxed beforehand in r²SCAN+rVV10 in VASP. The learned potential PET-MAD ranked its faces and endings, and with D3 chose the arrangement, and but for magnetic metals and some other magnets set the film's thinning and inner displacements and each slab's far face, which DFT holds as they are. r²SCAN+rVV10 in our DFT code (PAW, 480 eV, dipole correction) relaxed up to 6 Å on each side of the interface, and the same atoms of each slab alone, for up to three pairs of endings. The values are those of the pair with the highest work of separation less the cost of its two cuts, which is the potential's less what the bare slabs gain in DFT. Band edges are those of the unstrained bulk crystals in HSE06, plus any spin–orbit shift from r²SCAN in VASP, lined up by the atoms' potentials in each slab's middle, and followed to the interface along any field there.", "check_against_measurements": {"summary": "The barriers were compared with published measurements on 249 pairs, whatever face was measured and with a pair's two barriers related by its measured gap, and were 0.45 eV off for electrons and 0.53 for holes (root mean square), with the largest misses on wide gaps. Their differences between two substrates under one metal beat predicting none, though for electrons only narrowly without the gaps of over 5 eV, but those between two metals on one substrate didn't: they were 0.44 eV off against 0.38, though 70% of those measured at 0.2 eV or more had the right sign. The works were compared with those of 62 pairs, mostly from liquid drops on ceramics or glass and then raised by 28% (the median by which the solid metals' calculated surface energies exceed their liquids' measured surface tensions), and were 0.76 J/m² too high on average, most of all on nitrides, SiC and diamond, and their differences were worse than predicting none (1.04 against 0.54 J/m²). The dipole is unchecked. Where two metals' barriers were calculated to differ by 0.65 eV or more, the measured difference was typically a third of that, so a ranking of metals is the calculation's, and may not hold in real contacts. The 25 electron barriers that were calculated at 0.6 eV or less, with 1.5 eV or more for holes, were 0.5 eV too low on average. About a fifth of the library was added after this comparison: most of its magnets, ordered alloys and semimetals, every crystal of over 24 atoms, and those with Pr, Nd or a noble gas. Eleven electron barriers with those metals, seven of them Cr's, were then 0.77 eV off, or 0.43 without Cr on BN, which was 2.2 eV too low. Three more were stopped unfinished.", "properties": {"electron barrier": {"bar": "missed, with an error in a change of substrate of 0.63 eV, against a bar of 0.40 and 1.31 for predicting no change", "least_change_taken_as_resolved": "0.65 eV"}, "hole barrier": {"bar": "missed, with an error in a change of substrate of 0.80 eV, against a bar of 0.40 and 1.71 for predicting no change", "least_change_taken_as_resolved": "0.8 eV"}}, "failed": {"a barrier's change between two metals on one substrate": "an error of 0.44 eV, against a bar of 0.40 and 0.38 for predicting no change", "work of separation": "an error in a change of 1.04 J/m², against a bar of 0.45 and 0.54 for predicting no change"}}, "known_limit": "Against measurements of liquid metals on crystals with a gap, this method's works of separation did worse than predicting no change. They are those of ideal, clean faces, and can be many times the measured ones, above all on diamond, SiC and nitrides.", "warnings": ["Under this face, AlInAs₂'s ordered cell has planes with unlike shares of In and Al, where a random alloy's are alike. So its bare levels and the values belong to this ordering and ending, and needn't be the alloy's.", "AlInAs₂ is a small ordered cell, which stands for a crystal whose mixed atoms are usually disordered. Its gap and band edges may differ from a random one's by a few tenths of an eV.", "Nothing tests how far the two crystals would react in time, or whether this interface could be grown. Other faces, endings or oxygen contents can give very different values."], "caution": "Some of these results are doubtful; see the notes after them.", "substrate": {"formula": "AlInAs2", "space_group": "P-4m2", "lattice_lengths_A": [4.14, 4.14, 5.898], "face": "(100)", "cells_in_the_ending": 1, "outer_planes_before_relaxing": "AlAs, InAs at 2.1 Å", "on_the_relaxed_bare_face": "each element's outermost atom lies at a depth of 0.0 Å for As, 0.8 Å for Al and 2.2 Å for In", "hse06_gap_eV": 1.4, "r2scan_rvv10_gap_without_spin_orbit_coupling_eV": 1.22, "spin_orbit_coupling_included": true, "bare_ionisation_energy_eV": 5.45, "bare_electron_affinity_eV": 4.05}, "film": {"formula": "PtSi", "space_group": "Pnma", "lattice_lengths_A": [5.611, 3.606, 5.932], "face": "(101)", "cells_in_the_ending": 1, "outer_planes_before_relaxing": "Pt₂Si, Si at 0.9 Å, Si at 1.7 Å, Pt₂Si at 2.5 Å", "on_the_relaxed_bare_face": "each element's outermost atom lies at a depth of 0.0 Å for Si and 0.1 Å for Pt", "note": "The lattice lengths are the unstrained crystal's, and the bare levels the strained film's.", "bare_work_function_eV": 5.13}, "fit": "5 cells of PtSi(101) on 6 of AlInAs₂(100), with [10-1] along [010], in 146.5 Å² and 264 atoms; the film is strained by +1.4% and −1.9% in the plane and +0.5% along its normal", "values": {"electron_barrier_eV": 0.64, "hole_barrier_eV": 0.76, "work_of_separation_J_per_m2": 1.58, "shortest_distance_across_A": 2.4, "interface_dipole_eV": 0.45}, "standard_errors": {}, "definitions": {"electron_barrier_eV": "The substrate's conduction edge less the Fermi level.", "hole_barrier_eV": "The Fermi level less the substrate's valence edge.", "work_of_separation_J_per_m2": "The energy to part the interface into two relaxed slabs, with the film still strained.", "shortest_distance_across_A": "The shortest distance between an atom of the substrate and one of the film.", "interface_dipole_eV": "How far joining raises the film's levels against the substrate's, from where a common vacuum level puts them."}, "search": ["the learned potential PET-MAD, with D3's dispersion, relaxed 32 placings of 2 pairs of endings, and has a work of separation of 1.51 J/m² for this one", "AlInAs₂ ends, before relaxing and in one cell of its face, in AlAs, InAs at 2.1 Å", "PtSi ends, before relaxing and in one cell of its face, in Pt₂Si, Si at 0.9 Å, Si at 1.7 Å, Pt₂Si at 2.5 Å", "AlInAs₂'s indices are on its ordered cell's axes, and its (100) is the (110) face of its parent zincblende"], "other_endings": ["in the same DFT with AlInAs₂ ending in InAs, AlAs at 2.1 Å, which ranks 0.26 J/m² behind: electron barrier 0.71 eV, hole barrier 0.69 eV, dipole +0.48 eV and work of separation 1.33 J/m², with a bare ionisation energy of 5.33 eV for AlInAs₂ and Si–As nearest across (its joined cell's furthest atom, of Si, moved 0.64 Å)"], "bonding": "shortest distance across 2.40 Å (Si–As, the film's atom first); contacts within 1.17 times their covalent radii and 0.7 Å of both atoms' shortest: Si–As 2.7 per nm² at 2.40–2.65 Å, Pt–Al 4.8 per nm² at 2.44–2.84 Å, Pt–As 4.1 per nm² at 2.57–2.78 Å, Si–Al 0.7 per nm² at 2.69 Å", "structure": {"cell_A": [[8.28, 0.0, 0.0], [0.0, 17.695, 0.0], [0.0, 0.0, 50.4]], "symbols": "In As Al As In As Al As In As Al As In As Al As In As Al As In As Al As In As Al As In As Al As In As Al As In As Al As In As Al As In As Al As In As Al As In As Al As In As Al As In As Al As In As Al As In As Al As In As Al As In As Al As In As Al As In As Al As In As Al As In As Al As In As Al As In As Al As In As Al As In As Al As In As Al As In As Al As In As Al As In As Al As In As Al As In As Al As In As Al As In As Al As Pt Pt Si Si Si Si Pt Pt Pt Pt Si Si Si Si Pt Pt Pt Pt Si Si Si Si Pt Pt Pt Pt Si Si Si Si Pt Pt Pt Pt Si Si Si Si Pt Pt Pt Pt Si Si Si Si Pt Pt Pt Pt Si Si Si Si Pt Pt Pt Pt Si Si Si Si Pt Pt Pt Pt Si Si Si Si Pt Pt Pt Pt Si Si Si Si Pt Pt Pt Pt Si Si Si Si Pt Pt Pt Pt Si Si Si Si Pt Pt Pt Pt Si Si Si Si Pt Pt Pt Pt Si Si Si Si Pt Pt Pt Pt Si Si Si Si Pt Pt", "substrate_atoms": 144, "positions_from_the_learned_potential_A": [[8.28, 17.25, 8.07], [2.07, 4.08, 7.42], [2.07, 2.95, 9.6], [0.0, 1.6, 9.67], [0.0, 17.68, 11.76], [2.07, 4.27, 11.72], [2.07, 2.95, 13.81], [0.0, 1.6, 13.81], [0.0, 0.0, 15.88], [2.07, 4.3, 15.88], [2.07, 2.95, 17.95], [0.0, 1.6, 17.95], [0.0, 0.0, 20.02], [2.07, 4.3, 20.02], [2.07, 2.95, 22.09], [0.0, 1.6, 22.09], [0.0, 0.0, 24.16], [2.07, 4.3, 24.16], [2.09, 2.94, 26.24], [8.27, 1.59, 26.31], [8.25, 0.02, 28.44], [2.11, 4.26, 28.34], [2.31, 3.22, 30.6], [0.14, 1.73, 30.6], [8.28, 5.46, 8.07], [2.07, 9.97, 7.42], [2.07, 8.85, 9.6], [0.0, 7.5, 9.67], [0.0, 5.88, 11.76], [2.07, 10.16, 11.72], [2.07, 8.85, 13.81], [0.0, 7.5, 13.81], [0.0, 5.9, 15.88], [2.07, 10.2, 15.88], [2.07, 8.85, 17.95], [0.0, 7.5, 17.95], [0.0, 5.9, 20.02], [2.07, 10.2, 20.02], [2.07, 8.85, 22.09], [0.0, 7.5, 22.09], [0.0, 5.9, 24.16], [2.07, 10.2, 24.16], [2.05, 8.81, 26.19], [8.28, 7.48, 26.2], [0.05, 5.82, 28.22], [1.92, 10.15, 28.26], [1.91, 8.79, 30.32], [8.17, 7.37, 30.26], [8.28, 11.36, 8.07], [2.07, 15.87, 7.42], [2.07, 14.74, 9.6], [0.0, 13.4, 9.67], [0.0, 11.78, 11.76], [2.07, 16.06, 11.72], [2.07, 14.75, 13.81], [0.0, 13.4, 13.81], [0.0, 11.8, 15.88], [2.07, 16.09, 15.88], [2.07, 14.75, 17.95], [0.0, 13.4, 17.95], [0.0, 11.8, 20.02], [2.07, 16.09, 20.02], [2.07, 14.75, 22.09], [0.0, 13.4, 22.09], [0.0, 11.8, 24.16], [2.07, 16.09, 24.16], [2.08, 14.78, 26.2], [0.01, 13.48, 26.16], [8.25, 11.86, 28.16], [2.05, 16.15, 28.25], [2.23, 14.88, 30.31], [0.17, 13.48, 30.26], [4.14, 17.25, 8.07], [6.21, 4.08, 7.42], [6.21, 2.95, 9.6], [4.14, 1.6, 9.67], [4.14, 17.68, 11.76], [6.21, 4.27, 11.72], [6.21, 2.95, 13.81], [4.14, 1.6, 13.81], [4.14, 0.0, 15.88], [6.21, 4.3, 15.88], [6.21, 2.95, 17.95], [4.14, 1.6, 17.95], [4.14, 0.0, 20.02], [6.21, 4.3, 20.02], [6.21, 2.95, 22.09], [4.14, 1.6, 22.09], [4.14, 0.0, 24.16], [6.21, 4.3, 24.16], [6.2, 2.93, 26.19], [4.16, 1.58, 26.24], [4.18, 17.6, 28.26], [6.2, 4.35, 28.19], [6.27, 2.98, 30.16], [4.23, 1.62, 30.23], [4.14, 5.46, 8.07], [6.21, 9.97, 7.42], [6.21, 8.85, 9.6], [4.14, 7.5, 9.67], [4.14, 5.88, 11.76], [6.21, 10.16, 11.72], [6.21, 8.85, 13.81], [4.14, 7.5, 13.81], [4.14, 5.9, 15.88], [6.21, 10.2, 15.88], [6.21, 8.85, 17.95], [4.14, 7.5, 17.95], [4.14, 5.9, 20.02], [6.21, 10.2, 20.02], [6.21, 8.85, 22.09], [4.14, 7.5, 22.09], [4.14, 5.9, 24.16], [6.21, 10.2, 24.16], [6.2, 8.78, 26.16], [4.12, 7.46, 26.31], [4.13, 5.94, 28.51], [6.22, 10.29, 28.07], [6.56, 9.22, 30.2], [4.31, 7.99, 30.3], [4.14, 11.36, 8.07], [6.21, 15.87, 7.42], [6.21, 14.74, 9.6], [4.14, 13.4, 9.67], [4.14, 11.78, 11.76], [6.21, 16.06, 11.72], [6.21, 14.75, 13.81], [4.14, 13.4, 13.81], [4.14, 11.8, 15.88], [6.21, 16.09, 15.88], [6.21, 14.75, 17.95], [4.14, 13.4, 17.95], [4.14, 11.8, 20.02], [6.21, 16.09, 20.02], [6.21, 14.75, 22.09], [4.14, 13.4, 22.09], [4.14, 11.8, 24.16], [6.21, 16.09, 24.16], [6.19, 14.76, 26.23], [4.12, 13.42, 26.22], [4.02, 11.63, 28.13], [6.23, 16.0, 28.4], [5.99, 14.41, 30.31], [3.92, 13.09, 30.24], [4.05, 12.04, 42.89], [8.12, 10.27, 42.87], [5.68, 10.28, 42.98], [2.22, 10.27, 42.37], [0.15, 12.04, 41.41], [4.93, 12.04, 40.75], [2.47, 12.04, 40.5], [6.55, 10.27, 40.47], [0.06, 12.05, 38.96], [4.17, 10.27, 38.91], [1.74, 10.27, 38.77], [6.55, 10.28, 38.1], [4.49, 12.03, 37.29], [1.02, 12.05, 36.57], [6.89, 12.05, 36.46], [2.74, 10.3, 36.44], [4.51, 12.07, 34.89], [0.31, 10.21, 34.96], [6.19, 10.29, 34.64], [2.6, 10.31, 34.02], [0.63, 11.95, 32.08], [5.55, 12.04, 32.56], [3.08, 11.98, 32.42], [7.2, 10.27, 32.39], [4.05, 15.58, 42.89], [8.12, 13.81, 42.87], [5.68, 13.81, 42.98], [2.22, 13.81, 42.37], [0.15, 15.58, 41.41], [4.93, 15.58, 40.75], [2.47, 15.58, 40.5], [6.55, 13.81, 40.47], [0.06, 15.58, 38.96], [4.17, 13.81, 38.91], [1.74, 13.81, 38.77], [6.55, 13.82, 38.1], [4.49, 15.57, 37.29], [1.04, 15.57, 36.62], [6.87, 15.6, 36.48], [2.73, 13.81, 36.42], [4.51, 15.6, 34.89], [0.37, 13.87, 34.89], [6.19, 13.83, 34.64], [2.63, 13.73, 33.95], [0.66, 15.61, 33.1], [5.42, 15.75, 32.53], [3.01, 15.59, 32.52], [7.13, 13.95, 32.47], [4.05, 1.43, 42.89], [8.12, 17.35, 42.87], [5.68, 17.35, 42.98], [2.22, 17.35, 42.37], [0.15, 1.42, 41.41], [4.93, 1.43, 40.75], [2.47, 1.42, 40.5], [6.55, 17.35, 40.47], [0.06, 1.43, 38.96], [4.17, 17.34, 38.91], [1.74, 17.35, 38.77], [6.55, 17.36, 38.1], [4.49, 1.41, 37.29], [1.04, 1.44, 36.65], [6.9, 1.44, 36.47], [2.73, 17.35, 36.47], [4.53, 1.43, 34.93], [0.37, 17.35, 34.92], [6.2, 17.35, 34.68], [2.73, 17.37, 34.04], [0.73, 1.38, 33.13], [5.55, 1.46, 32.53], [3.1, 1.43, 32.51], [7.16, 17.41, 32.51], [4.05, 4.97, 42.89], [8.12, 3.19, 42.87], [5.68, 3.2, 42.98], [2.22, 3.19, 42.37], [0.15, 4.96, 41.41], [4.93, 4.96, 40.75], [2.47, 4.96, 40.5], [6.55, 3.2, 40.47], [0.06, 4.97, 38.96], [4.17, 3.19, 38.91], [1.74, 3.19, 38.77], [6.55, 3.2, 38.1], [4.49, 4.95, 37.29], [1.03, 4.98, 36.63], [6.89, 4.96, 36.45], [2.69, 3.22, 36.44], [4.44, 4.99, 34.9], [0.32, 3.18, 34.78], [6.13, 3.24, 34.68], [2.72, 3.19, 34.04], [0.66, 4.97, 33.06], [5.33, 5.05, 32.43], [2.96, 4.85, 32.41], [7.03, 3.42, 32.44], [4.05, 8.51, 42.89], [8.12, 6.73, 42.87], [5.68, 6.74, 42.98], [2.22, 6.73, 42.37], [0.15, 8.5, 41.41], [4.93, 8.5, 40.75], [2.47, 8.5, 40.5], [6.55, 6.73, 40.47], [0.06, 8.51, 38.96], [4.17, 6.73, 38.91], [1.74, 6.73, 38.77], [6.55, 6.74, 38.1], [4.49, 8.49, 37.29], [1.03, 8.52, 36.62], [6.85, 8.48, 36.48], [2.71, 6.77, 36.45], [4.51, 8.51, 34.89], [0.36, 6.76, 34.88], [6.16, 6.7, 34.66], [2.69, 6.72, 33.97], [0.62, 8.57, 33.1], [5.54, 8.42, 32.59], [3.04, 8.56, 32.49], [7.15, 6.59, 32.49]], "relaxed_positions_A": [[8.28, 17.25, 8.07], [2.07, 4.08, 7.42], [2.07, 2.95, 9.6], [0.0, 1.6, 9.67], [0.0, 17.68, 11.76], [2.07, 4.27, 11.72], [2.07, 2.95, 13.81], [0.0, 1.6, 13.81], [0.0, 0.0, 15.88], [2.07, 4.3, 15.88], [2.07, 2.95, 17.95], [0.0, 1.6, 17.95], [0.0, 0.0, 20.02], [2.07, 4.3, 20.02], [2.07, 2.95, 22.09], [0.0, 1.6, 22.09], [0.0, 0.0, 24.16], [2.07, 4.3, 24.16], [2.11, 2.95, 26.26], [8.29, 1.58, 26.32], [8.24, 0.01, 28.46], [2.16, 4.29, 28.33], [2.35, 3.26, 30.6], [0.19, 1.78, 30.61], [8.28, 5.46, 8.07], [2.07, 9.97, 7.42], [2.07, 8.85, 9.6], [0.0, 7.5, 9.67], [0.0, 5.88, 11.76], [2.07, 10.16, 11.72], [2.07, 8.85, 13.81], [0.0, 7.5, 13.81], [0.0, 5.9, 15.88], [2.07, 10.2, 15.88], [2.07, 8.85, 17.95], [0.0, 7.5, 17.95], [0.0, 5.9, 20.02], [2.07, 10.2, 20.02], [2.07, 8.85, 22.09], [0.0, 7.5, 22.09], [0.0, 5.9, 24.16], [2.07, 10.2, 24.16], [2.06, 8.79, 26.19], [8.29, 7.45, 26.21], [0.07, 5.81, 28.26], [1.91, 10.12, 28.25], [1.83, 8.89, 30.41], [8.18, 7.38, 30.27], [8.28, 11.36, 8.07], [2.07, 15.87, 7.42], [2.07, 14.74, 9.6], [0.0, 13.4, 9.67], [0.0, 11.78, 11.76], [2.07, 16.06, 11.72], [2.07, 14.75, 13.81], [0.0, 13.4, 13.81], [0.0, 11.8, 15.88], [2.07, 16.09, 15.88], [2.07, 14.75, 17.95], [0.0, 13.4, 17.95], [0.0, 11.8, 20.02], [2.07, 16.09, 20.02], [2.07, 14.75, 22.09], [0.0, 13.4, 22.09], [0.0, 11.8, 24.16], [2.07, 16.09, 24.16], [2.08, 14.79, 26.22], [0.01, 13.5, 26.14], [8.3, 11.9, 28.16], [2.04, 16.11, 28.3], [2.3, 14.8, 30.36], [0.23, 13.43, 30.34], [4.14, 17.25, 8.07], [6.21, 4.08, 7.42], [6.21, 2.95, 9.6], [4.14, 1.6, 9.67], [4.14, 17.68, 11.76], [6.21, 4.27, 11.72], [6.21, 2.95, 13.81], [4.14, 1.6, 13.81], [4.14, 0.0, 15.88], [6.21, 4.3, 15.88], [6.21, 2.95, 17.95], [4.14, 1.6, 17.95], [4.14, 0.0, 20.02], [6.21, 4.3, 20.02], [6.21, 2.95, 22.09], [4.14, 1.6, 22.09], [4.14, 0.0, 24.16], [6.21, 4.3, 24.16], [6.2, 2.94, 26.21], [4.16, 1.55, 26.26], [4.16, 17.58, 28.3], [6.19, 4.37, 28.21], [6.22, 2.96, 30.15], [4.2, 1.61, 30.26], [4.14, 5.46, 8.07], [6.21, 9.97, 7.42], [6.21, 8.85, 9.6], [4.14, 7.5, 9.67], [4.14, 5.88, 11.76], [6.21, 10.16, 11.72], [6.21, 8.85, 13.81], [4.14, 7.5, 13.81], [4.14, 5.9, 15.88], [6.21, 10.2, 15.88], [6.21, 8.85, 17.95], [4.14, 7.5, 17.95], [4.14, 5.9, 20.02], [6.21, 10.2, 20.02], [6.21, 8.85, 22.09], [4.14, 7.5, 22.09], [4.14, 5.9, 24.16], [6.21, 10.2, 24.16], [6.22, 8.78, 26.17], [4.14, 7.46, 26.3], [4.15, 6.02, 28.57], [6.27, 10.31, 28.05], [6.57, 9.21, 30.19], [4.27, 8.14, 30.22], [4.14, 11.36, 8.07], [6.21, 15.87, 7.42], [6.21, 14.74, 9.6], [4.14, 13.4, 9.67], [4.14, 11.78, 11.76], [6.21, 16.06, 11.72], [6.21, 14.75, 13.81], [4.14, 13.4, 13.81], [4.14, 11.8, 15.88], [6.21, 16.09, 15.88], [6.21, 14.75, 17.95], [4.14, 13.4, 17.95], [4.14, 11.8, 20.02], [6.21, 16.09, 20.02], [6.21, 14.75, 22.09], [4.14, 13.4, 22.09], [4.14, 11.8, 24.16], [6.21, 16.09, 24.16], [6.19, 14.76, 26.23], [4.12, 13.4, 26.23], [4.03, 11.57, 28.12], [6.23, 15.99, 28.4], [6.03, 14.31, 30.23], [3.98, 12.99, 30.23], [4.02, 12.04, 42.89], [8.09, 10.27, 42.87], [5.65, 10.27, 42.98], [2.19, 10.27, 42.37], [0.12, 12.04, 41.41], [4.9, 12.04, 40.75], [2.44, 12.04, 40.5], [6.52, 10.27, 40.47], [0.03, 12.04, 38.96], [4.14, 10.26, 38.91], [1.71, 10.27, 38.77], [6.52, 10.28, 38.1], [4.46, 12.03, 37.29], [1.02, 12.05, 36.58], [6.88, 12.04, 36.47], [2.74, 10.28, 36.44], [4.55, 12.05, 34.88], [0.33, 10.23, 34.95], [6.2, 10.27, 34.61], [2.64, 10.3, 34.05], [0.81, 11.66, 31.86], [5.65, 12.07, 32.54], [3.15, 11.89, 32.42], [7.25, 10.24, 32.4], [4.02, 15.58, 42.89], [8.09, 13.81, 42.87], [5.65, 13.81, 42.98], [2.19, 13.81, 42.37], [0.12, 15.58, 41.41], [4.9, 15.58, 40.75], [2.44, 15.58, 40.5], [6.52, 13.81, 40.47], [0.03, 15.58, 38.96], [4.14, 13.8, 38.91], [1.71, 13.81, 38.77], [6.52, 13.82, 38.1], [4.46, 15.57, 37.29], [1.03, 15.55, 36.61], [6.87, 15.59, 36.49], [2.72, 13.8, 36.38], [4.51, 15.61, 34.91], [0.34, 13.82, 34.89], [6.18, 13.85, 34.64], [2.6, 13.69, 33.88], [0.67, 15.58, 33.17], [5.34, 15.77, 32.47], [2.99, 15.63, 32.55], [7.06, 14.12, 32.45], [4.02, 1.42, 42.89], [8.09, 17.35, 42.87], [5.65, 17.35, 42.98], [2.19, 17.35, 42.37], [0.12, 1.42, 41.41], [4.9, 1.42, 40.75], [2.44, 1.42, 40.5], [6.52, 17.35, 40.47], [0.03, 1.43, 38.96], [4.14, 17.34, 38.91], [1.71, 17.35, 38.77], [6.52, 17.36, 38.1], [4.46, 1.41, 37.29], [1.03, 1.43, 36.65], [6.9, 1.43, 36.49], [2.72, 17.35, 36.47], [4.57, 1.44, 34.95], [0.33, 17.35, 34.93], [6.18, 17.34, 34.7], [2.69, 17.36, 34.09], [0.71, 1.36, 33.1], [5.55, 1.39, 32.5], [3.11, 1.4, 32.6], [7.12, 17.32, 32.52], [4.02, 4.96, 42.89], [8.09, 3.19, 42.87], [5.65, 3.19, 42.98], [2.19, 3.19, 42.37], [0.12, 4.96, 41.41], [4.9, 4.96, 40.75], [2.44, 4.96, 40.5], [6.52, 3.19, 40.47], [0.03, 4.97, 38.96], [4.14, 3.19, 38.91], [1.71, 3.19, 38.77], [6.52, 3.2, 38.1], [4.46, 4.95, 37.29], [1.02, 4.98, 36.62], [6.89, 4.97, 36.46], [2.69, 3.2, 36.43], [4.46, 4.98, 34.91], [0.3, 3.16, 34.82], [6.14, 3.25, 34.65], [2.7, 3.18, 34.05], [0.67, 4.95, 33.08], [5.35, 5.0, 32.38], [2.98, 4.82, 32.45], [7.05, 3.33, 32.43], [4.02, 8.5, 42.89], [8.09, 6.73, 42.87], [5.65, 6.73, 42.98], [2.19, 6.73, 42.37], [0.12, 8.5, 41.41], [4.9, 8.5, 40.75], [2.44, 8.5, 40.5], [6.52, 6.73, 40.47], [0.03, 8.5, 38.96], [4.14, 6.72, 38.91], [1.71, 6.73, 38.77], [6.52, 6.74, 38.1], [4.46, 8.49, 37.29], [1.02, 8.51, 36.62], [6.87, 8.5, 36.5], [2.71, 6.75, 36.42], [4.57, 8.48, 34.91], [0.33, 6.76, 34.88], [6.17, 6.68, 34.63], [2.68, 6.71, 33.95], [0.65, 8.53, 33.12], [5.55, 8.4, 32.54], [3.07, 8.56, 32.52], [7.14, 6.55, 32.47]], "largest_force_eV_per_A": 0.067}, "notes_on_the_results": {"warnings": ["The joined cell has rearranged, moving an atom of Si in PtSi by 1.4 Å, and another search could end elsewhere.", "The crystals have begun to react or mix, and the values include that. These atoms have lost at least half of their shortest bonds to their own crystal, and are bonded to the other: 1 Si of PtSi (from Pt to As)."]}, "run_times": ["structure search with the learned potential PET-MAD and D3 (264 atoms): 519 s on 16 vCPUs (AMD EPYC).", "r²SCAN+rVV10 potentials and edges of a bulk crystal in our DFT code (4 atoms): 4 s on 16 vCPUs (AMD EPYC).", "HSE06 band edges of a bulk crystal in our DFT code (4 atoms): 7 s on 16 vCPUs (AMD EPYC).", "r²SCAN+rVV10 relaxation of a slab in our DFT code, 5 runs (120 to 264 atoms): 137 to 3,000 s each on 16 vCPUs (Intel Xeon).", "r²SCAN+rVV10 single point of a slab in our DFT code, 2 runs (264 atoms): 297 to 298 s each on 60 vCPUs (AMD EPYC).", "r²SCAN+rVV10 single point of a slab in our DFT code, 3 runs (120 to 144 atoms): 328 to 356 s each on 16 vCPUs (Intel Xeon)."]}